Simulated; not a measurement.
{"property": "how strain changes a point defect's energies", "host": "monoclinic ZrO2", "formula": "ZrO2", "defect": "Ca on a site of Zr paired with Ta on a site of Zr", "symbol": "Ca_Zr–Ta_Zr", "method": "Plane-wave PAW DFT, in a supercell of 144 sites with one k-point away from Γ, Gaussian smearing of 0.01 eV and no symmetry, at 0 K and without vibrations, dispersion or spin–orbit coupling. Each charge starts from its own lowest site, structure and spin, which a search of many sites, rebonded shapes and random moves had found in r²SCAN and HSE06, without strain and with an older build. HSE06 relaxed the atoms to 0.005 eV/Å without strain, and to 0.01 at each strain of the series. DD-r²SCAN and r²SCAN each moved the atoms again, without strain. Each method has its own lattice and elastic constants, and its cutoff's middle is 510 eV in HSE06, 570 eV in DD-r²SCAN and 570 eV in r²SCAN. DD-r²SCAN is a dielectric-dependent global hybrid on r²SCAN, whose 20.6% of exact exchange is the inverse of r²SCAN's optical permittivity. Each relaxed cell was searched for lower electronic states, with an open shell's net spin held. A strained one starts from the unstrained structure and magnetic order, so another form may come lower under strain. Dipoles come from the stress less the perfect supercell's, averaged over the defect's own symmetry. Charged formation energies have Kumagai and Oba's correction, with r²SCAN's static permittivity and its slope in the strain. Their dipoles take the band edge's own slope, in place of the program's estimated offset.", "known_error": "Against measurements, and as a share of their mean size, HSE06 missed the volumes of 12 dopants in Si, Ge, GaAs and diamond by 20% on average, the pressure shifts of 16 levels in Si, Ge, GaAs and InP by 19%, and the traceless dipoles of 6 defects in Si and diamond by 26%, with every clear sign right. Most of those levels' shifts are largely the band's own. No other host was checked, and so no oxide or nitride.", "definitions": "Strain and stress are positive in tension. The conventional cell's a lies along x and its b in the plane of x and y, and tensors are listed as xx, yy, zz, yz, xz and xy. The elastic dipole is minus the formation energy's slope in the strain, with the atoms' chemical potentials fixed. The relaxation volume is that energy's slope in the pressure, where 1 Å³ is 6.24 meV/GPa. It's the crystal's change of volume at a fixed number of sites. An atom's listed neighbours are only its nearest, and may leave out bonds that are over about a tenth longer. A charged defect's values depend on where its electrons go, and have the Fermi level tied to the valence band's top unless they name the conduction band. Where a strain splits either edge, dipoles and slopes take its mean, while the series takes the highest valence state and the lowest conduction one. Under biaxial strain the crystal is a film on the named plane with a free face, and under uniaxial stress a bar along the named direction with free sides, both by linear elasticity. The values hold only for the printed form and its copies under the host's symmetry. Any form on an unlike site or along an unlike bond wasn't strained, though it can lie close in energy and have slopes of the other sign.", "notes": ["By the search it can also take the charge +1, at which it wasn't strained.", "All the methods share a supercell and k-point that needn't have the host's symmetry. Where an unpaired electron has nearly equal orbitals to choose from, that can pick one or turn the dipole."], "host_crystal": {"space_group": "P2_1/c", "a_b_c_Å": {"HSE06": [5.15, 5.197, 5.323], "DD-r²SCAN": [5.135, 5.199, 5.305], "r²SCAN": [5.153, 5.225, 5.33]}, "β_in_HSE06_degrees": 99.6, "volume_per_atom_Å3": {"HSE06": 11.71, "DD-r²SCAN": 11.65, "r²SCAN": 11.8}, "bulk_modulus_GPa": {"HSE06": 203, "DD-r²SCAN": 185, "r²SCAN": 176}, "elastic_constants_in_HSE06_GPa": {"C11": 344, "C12": 177, "C13": 107, "C15": 45, "C22": 393, "C23": 170, "C25": -6, "C33": 293, "C35": 1, "C44": 87, "C46": -10, "C55": 92, "C66": 130}, "band_gap_eV": {"HSE06": 5.3, "DD-r²SCAN": 6.02, "r²SCAN": 4.15}, "gap_under_pressure_meV_per_GPa": {"HSE06": -3.6, "DD-r²SCAN": 1.9, "r²SCAN": 0.8}, "dipole_to_add_per_unit_charge_for_the_conduction_band_in_HSE06_eV": [0.1, 3.7, -3.5, 0.0, -2.1, 0.0]}, "states": [{"charge": -1, "net_spin_μB": 0, "structure_in_HSE06": {"point_group_within_0.1_Å": "1", "in_words": "One Ca has 7 O at 2.21 to 2.40 Å, and lies on a site of Zr, which in the perfect crystal has 7 neighbours at a mean 2.15 Å. One Ta has 5 O at 1.85 to 2.08 Å and 2 O at 2.25 Å, and lies on a site of Zr, which in the perfect crystal has 7 neighbours at a mean 2.15 Å.", "nearest_atoms_Å": ["Ca 1.47 -1.27 -0.20", "Ta -1.46 1.27 0.21", "O -0.40 -0.06 -0.54", "O 0.16 2.38 0.51", "O -2.08 2.69 -1.12", "O -2.97 0.21 1.14", "O -0.73 0.64 2.05", "O 0.22 -2.92 0.58", "O -2.55 2.81 1.43", "O -2.65 0.25 -1.42", "O 2.19 0.27 1.30", "O 0.64 -2.01 -2.22", "O 2.67 0.33 -1.47", "O 3.14 -2.50 -1.29", "O 2.66 -2.43 1.52"]}, "Bader_charges_and_volumes_in_HSE06": "Ca +1.60 e and 10.5 Å³; Ta +3.08 e and 9.0 Å³; the perfect host's O -1.36 e and 12.7 Å³; the perfect host's Zr +2.73 e and 9.8 Å³", "elastic_dipole_eV": {"HSE06": [7.4, 4.1, 2.1, 0.5, -0.2, 2.3], "DD-r²SCAN": [7.3, 3.5, 2.7, 0.4, -0.4, 2.3], "r²SCAN": [6.8, 3.1, 2.3, 0.5, -0.3, 2.1]}, "relaxation_volume_Å3": {"HSE06": 3.6, "DD-r²SCAN": 4.2, "r²SCAN": 4.0}, "relaxation_volume_with_the_Fermi_level_at_the_conduction_band_Å3": {"HSE06": 4.1, "DD-r²SCAN": 3.8, "r²SCAN": 3.8}, "slopes_of_the_formation_energy": {"meV_per_%_of_biaxial_strain": {"(0 0 1)": {"HSE06": -96, "DD-r²SCAN": -82, "r²SCAN": -76}}, "meV_per_%_of_strain_under_uniaxial_stress": {"[1 0 0]": {"HSE06": -55, "DD-r²SCAN": -59, "r²SCAN": -55}}}}, {"charge": -2, "net_spin_μB": 1, "structure_in_HSE06": {"point_group_within_0.04_Å": "1", "in_words": "One Ca has 7 O at 2.21 to 2.43 Å, and lies on a site of Zr, which in the perfect crystal has 7 neighbours at a mean 2.15 Å. One Ta has 7 O at 1.97 to 2.24 Å, and lies on a site of Zr, which in the perfect crystal has 7 neighbours at a mean 2.15 Å. The largest moments, in μB, are 0.64 on Ta.", "nearest_atoms_Å": ["Ca 1.24 -0.20 1.08", "Ta -1.23 0.20 -1.08", "O -0.69 0.82 0.71", "O 0.41 -0.94 -0.98", "O -0.03 1.65 -1.84", "O -1.86 -1.30 -2.52", "O -2.32 1.20 -2.73", "O 0.03 -1.88 1.86", "O -2.33 -1.37 0.10", "O -2.94 1.30 -0.14", "O 2.00 1.32 2.60", "O 2.92 -1.43 0.02", "O 2.45 1.39 -0.17", "O 2.46 -1.37 2.82"]}, "Bader_charges_and_volumes_in_HSE06": "Ca +1.59 e and 10.6 Å³; Ta +2.70 e and 10.4 Å³", "elastic_dipole_eV": {"HSE06": [12.5, 5.7, 0.5, -0.3, -0.7, 0.9], "DD-r²SCAN": [13.5, 5.1, 2.8, -0.4, -1.0, 1.0], "r²SCAN": [12.0, 4.0, 1.9, -0.4, -1.0, 0.8]}, "relaxation_volume_Å3": {"HSE06": 4.8, "DD-r²SCAN": 6.7, "r²SCAN": 6.0}, "relaxation_volume_with_the_Fermi_level_at_the_conduction_band_Å3": {"HSE06": 6.0, "DD-r²SCAN": 6.1, "r²SCAN": 5.7}, "slopes_of_the_formation_energy": {"meV_per_%_of_biaxial_strain": {"(0 0 1)": {"HSE06": -180, "DD-r²SCAN": -161, "r²SCAN": -145}}, "meV_per_%_of_strain_under_uniaxial_stress": {"[1 0 0]": {"HSE06": -105, "DD-r²SCAN": -117, "r²SCAN": -108}}}}], "levels": [{"transition": "(-1/-2)", "notes": ["These charges' lowest forms are different centres, on unlike sites, along unlike axes or with their parts exchanged. So this level and its shifts hold only if the defect can move from one to the other.", "In r²SCAN it lies outside the gap."], "above_the_valence_band_eV": {"HSE06": 4.99, "DD-r²SCAN": 5.37, "r²SCAN": 4.21}, "growth_of_its_distance_from_the_valence_band_meV_per_GPa": {"HSE06": 8, "DD-r²SCAN": 16, "r²SCAN": 13}, "growth_of_its_distance_from_the_conduction_band_meV_per_GPa": {"HSE06": -11, "DD-r²SCAN": -14, "r²SCAN": -12}}], "agreement_of_the_methods": "Each of the defect's volumes and slopes has 3 methods. Of the 10 that aren't close to zero, they agree on every sign, and their range is a median 16% of the largest size. They agree on the order of the charges' volumes.", "series_in_HSE06": {"hydrostatic_pressure": {"volume_change_%": [-1.5, 0.0, 1.5], "pressure_GPa": [2.91, 0.0, -3.05], "band_gap_eV": [5.294, 5.296, 5.311], "charge_-1": {"change_in_formation_energy_meV": [73, 0, -67], "mean_distance_from_Ca_to_its_7_nearest_O_Å": [2.292, 2.306, 2.322], "mean_distance_from_Ta_to_its_4_nearest_O_Å": [1.984, 1.985, 1.985]}, "charge_-2": {"change_in_formation_energy_meV": [108, 0, -83], "mean_distance_from_Ca_to_its_7_nearest_O_Å": [2.297, 2.31, 2.325], "mean_distance_from_Ta_to_its_4_nearest_O_Å": [2.036, 2.043, 2.05]}, "(-1/-2)_between_different_centres_above_the_valence_band_eV": [5.022, 4.987, 4.971]}, "biaxial_strain_on_(0 0 1)": {"strain_%": [-2.0, -1.0, 0.0, 1.0, 2.0], "stress_GPa": [-8.19, -4.09, 0.0, 3.97, 7.74], "volume_change_per_unit_strain": 1.05, "band_gap_eV": [5.553, 5.396, 5.296, 5.226, 5.17], "rise_of_the_valence_top_beyond_its_mean_slope_meV": [-42, -12, 0, -10, -36], "charge_-1": {"change_in_formation_energy_meV": [201, 101, 0, -92, -177], "mean_distance_from_Ca_to_its_7_nearest_O_Å": [2.285, 2.294, 2.306, 2.318, 2.33], "mean_distance_from_Ta_to_its_4_nearest_O_Å": [1.964, 1.975, 1.985, 1.994, 2.002]}, "charge_-2": {"change_in_formation_energy_meV": [398, 197, 0, -168, -316], "mean_distance_from_Ca_to_its_7_nearest_O_Å": [2.29, 2.299, 2.31, 2.322, 2.334], "mean_distance_from_Ta_to_its_4_nearest_O_Å": [2.03, 2.035, 2.043, 2.051, 2.059]}, "(-1/-2)_between_different_centres_above_the_valence_band_eV": [5.184, 5.083, 4.987, 4.911, 4.849]}, "uniaxial_stress_along_[1 0 0]": {"strain_%": [-1.0, 0.0, 1.0], "stress_GPa": [-2.3, 0.0, 2.43], "volume_change_per_unit_strain": 0.47, "band_gap_eV": [5.296, 5.296, 5.285], "charge_-1": {"change_in_formation_energy_meV": [55, 0, -57], "mean_distance_from_Ca_to_its_7_nearest_O_Å": [2.303, 2.306, 2.31], "mean_distance_from_Ta_to_its_4_nearest_O_Å": [1.982, 1.985, 1.988]}, "charge_-2": {"change_in_formation_energy_meV": [105, 0, -106], "mean_distance_from_Ca_to_its_7_nearest_O_Å": [2.308, 2.31, 2.314], "mean_distance_from_Ta_to_its_4_nearest_O_Å": [2.042, 2.043, 2.044]}, "(-1/-2)_between_different_centres_above_the_valence_band_eV": [5.038, 4.987, 4.937]}}, "run_times": ["HSE06 relaxation and search for lower states of the perfect supercell, in the DFT code (144 atoms): 37 s on one H200.", "HSE06 relaxation and search for lower states, in the DFT code, 2 runs (144 atoms): 42 to 52 s each on one H100.", "HSE06 relaxations and searches for lower states under strain of the perfect supercell, in the DFT code, 2 runs (144 atoms): 54 to 107 s each on one H100.", "HSE06 relaxations and searches for lower states under strain of the perfect supercell, in the DFT code (144 atoms): 51 s on one H200.", "HSE06 relaxations and searches for lower states under strain, in the DFT code, 2 runs (144 atoms): 218 to 319 s each on one H100.", "DD-r²SCAN relaxation and search for lower states of the perfect supercell, in the DFT code (144 atoms): 49 s on one H200.", "DD-r²SCAN relaxation and search for lower states, in the DFT code, 2 runs (144 atoms): 50 to 61 s each on one H100.", "r²SCAN relaxation and search for lower states of the perfect supercell, in the DFT code (144 atoms): 147 s on 8 vCPUs (AMD EPYC).", "r²SCAN relaxation and search for lower states, in the DFT code, 2 runs (144 atoms): 287 to 396 s each on 8 vCPUs (AMD EPYC 9755)."]}